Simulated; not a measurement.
{"formula": "Cs2NaIrH6", "space_group": "P-3m1", "property": "elastic stiffness", "method": {"name": "r²SCAN, from the stresses under strains of about 1% with the atoms relaxed, at 0 K", "program": "dft", "known_error": "In our tests of r²SCAN on semiconductors and insulators without moments, the bulk modulus was typically 6% from the measured one (167 crystals), and the shear modulus 4%, mostly too high (57)."}, "notes": ["The constants are the independent ones, in Voigt's notation, with x along a and y in the plane of a and b.", "The first three moduli are a polycrystal's, as Hill's means of Reuss's and Voigt's bounds, and they give the sound speeds and the Debye temperature. The hydrostatic bulk modulus is a single crystal's, in the limit of zero pressure. The minimum conductivity is Cahill's estimate of what vibrations alone would carry in the same solid fully disordered, at high temperature, and isn't the crystal's.", "An elastically stable crystal can still have unstable vibrations.", "The values leave out spin–orbit coupling.", "The remaining notes are on the crystal's structure and ground state.", "The gap in r²SCAN is typically 20 to 30% too narrow, by our tests.", "With spin–orbit coupling a gap in r²SCAN is usually too narrow, so it needn't be nearer the real one than the gap without."], "caution": "Some of these results are doubtful; see the notes after them.", "structure": {"cell": {"a": 6.338, "c": 5.601}, "sites": [["Cs", "2d", "1/3", "2/3", 0.2954], ["Na", "1a", 0, 0, 0], ["Ir", "1b", 0, 0, 0.5], ["H", "6i", 0.1269, 0.8731, 0.6694]], "relaxed_in": "r²SCAN", "starting_structure": "a guess, made by putting other elements into another crystal's structure, and relaxing or resizing it with learned potentials"}, "values": {"bulk_modulus_GPa": 12.3, "shear_modulus_GPa": 7.4, "young_modulus_GPa": 18.4, "poisson_ratio": 0.25, "elastically_stable": true, "elastic_constants_GPa": {"C11": 25.9, "C12": 9.5, "C13": -2.0, "C33": 48.7, "C44": 3.2, "C14": 0.2}, "density_g_per_cm3": 4.15, "hydrostatic_bulk_modulus_GPa": 12.2, "bulk_modulus_bounds_GPa": [12.2, 12.4], "shear_modulus_bounds_GPa": [5.4, 9.3], "universal_anisotropy_index": 3.5, "bulk_over_shear_modulus": 1.67, "young_moduli_along_x_y_z_GPa": [22.4, 22.4, 48.5], "linear_compressibilities_along_x_y_z_per_TPa": [29.5, 29.5, 23.0], "longitudinal_sound_speed_km_per_s": 2.31, "transverse_sound_speed_km_per_s": 1.33, "mean_sound_speed_km_per_s": 1.48, "debye_temperature_K": 163, "minimum_lattice_thermal_conductivity_W_per_m_K": 0.38}, "ground_state": {"method": "r²SCAN", "program": "dft", "energy_above_hull_meV_per_atom": 0, "magnetic_order": "none"}, "notes_on_the_results": {"notes": ["The crystal is so anisotropic that its polycrystal's shear modulus, and what follows from that, is only a rough guide."]}, "run_times": {"this_property": ["r²SCAN relaxation in a fixed cell for the elastic constants, 4 runs (10 atoms, 5×5×5 k-mesh, 3 steps): 6 to 15 s each on 16 vCPUs (Intel Xeon), summing to 39 s.", "r²SCAN relaxation in a fixed cell for the elastic constants (10 atoms, 5×5×5 k-mesh, 2 steps): 13 s on 4 vCPUs (Intel Xeon).", "Together these used 11 vCPU-minutes."]}}